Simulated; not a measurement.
{"subject": "Diffusion of Ni along the Σ5 (210)[001] symmetric tilt boundary of Rh (fcc)", "series": ["Solutes and the host's own atoms diffusing along the Σ5 (210)[001] symmetric tilt boundary of Rh (fcc), in which the moving element changes", "Diffusion of Ni along grain boundaries of Rh (fcc), in which the boundary changes", "Diffusion of Ni along the Σ5 (210)[001] symmetric tilt boundary of metals, in which the host changes"], "method": "Plane-wave PAW r²SCAN, at a cutoff of 480 eV, with no spin–orbit coupling, zero-point energy, tunnelling or entropy. The periodic cell has 150 sites and one defect, 8.5 Å from its images. Its size is fixed, as are the atoms at its second boundary, 13.1 Å away. The perfect crystal's cell has 108 sites, and meshes that are about as dense. A learned potential proposed the defect's forms and the hops between them, some of several atoms at once, within about 4.5 Å of the boundary. An optimiser of ours then relaxed on r²SCAN's forces the forms that might be lowest, and the forms and saddles of the lowest routes, aiming at 0.03 eV/Å, on 5 k-points and with a Gaussian smearing of 0.25 eV. It passed by those of the host's hops that the potential, corrected by the case's DFT results, put about 0.3 eV or more under their route's top. Hops in which atoms pass from site to site in a ring round the cell were left out. Each relaxed hop was traced from end to end, in steps that move no atom by more than about 1 Å, so a short one may have no points but its ends and its top. No frequencies were calculated. Each energy is a single point on 25 k-points, with a search for lower electronic states, extrapolated from a smearing of 0.15 eV. There the program solves a few k-points and interpolates to the rest, and the search's trials take a coarser mesh. The other methods are such single points on r²SCAN's deciding structures, on 25 k-points, scaled to their own volume of Rh: PBEsol (360 eV, lengths × 0.9943) and RPBE (360 eV, lengths × 1.0142). Lengths, charges and moments are r²SCAN's. A route is a chain of hops that carries Ni on without end, at least partly along the named direction, and its migration barrier is its highest point over that defect's lowest form. A guest and its vacancy or extra atom travel together, within about half the cell's width, so routes on which they part are left out. Each activation energy counts from the lowest state in its own cell, so where the boundary binds the mover it can have a higher one than the crystal and still carry more. An activation energy adds the cost of forming that defect from the lowest state of Ni in the same cell, with the host's atoms taken from or given to the perfect crystal.", "known_errors": "In random cases without a gap, a second search, twice as hard and on another potential, changed the easiest direction's value by 0.03 eV on average (2% of the mean value), and by over 0.1 eV in 4 of 32, and the other direction's by 0.02 eV on average (1% of the mean value), and by over 0.1 eV in 3 of 32. In tests, mostly of metals' grain boundaries, a new search in a cell of about twice the area changed the easiest direction's value by 0.15 eV on average (8% of the mean value), and by over 0.1 eV in 7 of 12, and the other direction's by 0.13 eV on average (6% of the mean value), and by over 0.1 eV in 3 of 11. One ordered boundary or interface at 0 K isn't a real one, which is more disordered and has many routes.", "lab_check": "This sort missed its lab check, of activation energies in metals. Differences between guests in one metal were off by 0.41 eV, or 148% of their measured size. Differences between metals' self-diffusion were off by 0.50 eV, or 54% of their measured size. Most guests' measurements are of the triple product, which includes segregation, and were compared with the route's top over the guest in the perfect crystal. The median of three of our higher-energy boundaries stood for a polycrystal. Each was taken in its easiest direction, though a real polycrystal needs the harder ones too.", "clean_boundary": {"method": "r²SCAN", "crystal": "fcc", "sigma": 5, "disorientation_deg": 36.87, "energy_J_m2": 1.457, "excess_volume_A": 0.38, "work_of_separation_J_m2": 4.15, "roomiest_hole_radius_A": 2.2, "roomiest_hole_radius_in_the_bulk_A": 1.9, "repeat_in_coincidence_cells": 1, "found_by": "A search of 1,798 trials on interatomic potentials, ranked by the learned PET-MAD, varied the grains' slide, the boundary's number of atoms and its repeat, at the crystal's composition. r²SCAN relaxed the lowest candidates, and this is the lowest of those that ended soundly, or the simplest that ties with it."}, "in_the_perfect_crystal": [{"defect": "Ni on a site", "searched": {"PET-MAD": {"starts": 5, "forms": 1}, "r²SCAN": {"forms": 1}}, "forms": [{"form": "A", "Ni": {"neighbours_A": {"Rh": [2.67, 2.67, 2.67, 2.67, 2.67, 2.67, 2.67, 2.67, 2.67, 2.67, 2.67, 2.67]}, "next_atom_beyond_those_A": 3.79, "Voronoi_volume_A3": 13.4, "from_the_nearest_Rh_site_A": 0.0, "Bader_charge_e": 0.26, "moment_muB": 0.87}, "over_the_lowest_form_eV": {"r²SCAN": 0.0}}], "lowest_form_over_the_lowest_state_of_Ni_here_eV": {"r²SCAN": 0.0, "PBEsol": 0.0, "RPBE": 0.0}}, {"defect": "Ni in place of Rh, with one Rh vacancy", "searched": {"PET-MAD": {"starts": 20, "forms": 4, "paths": 9}, "r²SCAN": {"forms": 4, "paths": 2}}, "forms": [{"form": "A", "Ni": {"neighbours_A": {"Rh": [2.66, 2.66, 2.66, 2.67, 2.67, 2.67, 2.67, 2.67, 2.67, 2.67, 2.69, 2.69]}, "next_atom_beyond_those_A": 3.79, "Voronoi_volume_A3": 13.5, "from_the_nearest_Rh_site_A": 0.0, "Bader_charge_e": 0.25, "moment_muB": 0.81}, "emptiest_Rh_site_before_it_was_emptied": {"neighbours_A": {"Rh": [2.69, 2.69, 2.69, 2.69, 2.69, 2.69, 2.69, 2.69, 2.69, 2.69, 2.69, 2.69]}, "next_atom_beyond_those_A": 3.8, "Voronoi_volume_A3": 13.7}, "nearest_atom_to_that_site_now_A": 2.64, "Ni_to_that_A": 4.65, "over_the_lowest_form_eV": {"r²SCAN": 0.0}}, {"form": "B", "Ni": {"neighbours_A": {"Rh": [2.66, 2.66, 2.66, 2.66, 2.67, 2.67, 2.67, 2.67, 2.67, 2.67, 2.69, 2.69]}, "next_atom_beyond_those_A": 3.79, "Voronoi_volume_A3": 13.5, "from_the_nearest_Rh_site_A": 0.01, "Bader_charge_e": 0.28, "moment_muB": 0.91}, "emptiest_Rh_site_before_it_was_emptied": {"neighbours_A": {"Rh": [2.69, 2.69, 2.69, 2.69, 2.69, 2.69, 2.69, 2.69, 2.69, 2.69, 2.69, 2.69]}, "next_atom_beyond_those_A": 3.8, "Voronoi_volume_A3": 13.7}, "nearest_atom_to_that_site_now_A": 2.64, "Ni_to_that_A": 5.36, "over_the_lowest_form_eV": {"r²SCAN": 0.01}}, {"form": "C", "Ni": {"neighbours_A": {"Rh": [2.63, 2.63, 2.63, 2.63, 2.65, 2.65, 2.68, 2.68, 2.68, 2.68, 2.71]}, "next_atom_beyond_those_A": 3.74, "Voronoi_volume_A3": 14.3, "from_the_nearest_Rh_site_A": 0.03, "Bader_charge_e": 0.25, "moment_muB": 0.79}, "emptiest_Rh_site_before_it_was_emptied": {"neighbours_A": {"Rh": [2.69, 2.69, 2.69, 2.69, 2.69, 2.69, 2.69, 2.69, 2.69, 2.69, 2.69, 2.69]}, "next_atom_beyond_those_A": 3.8, "Voronoi_volume_A3": 13.7}, "nearest_atom_to_that_site_now_A": 2.63, "Ni_to_that_A": 2.65, "over_the_lowest_form_eV": {"r²SCAN": 0.05}}], "lowest_form_over_the_lowest_state_of_Ni_here_eV": {"r²SCAN": 1.8, "PBEsol": 2.03, "RPBE": 1.68}, "main_hops": [{"hop": 1, "between_forms": ["C", "C"], "atoms_that_move_A": [["Ni", 2.62]], "Ni_at_the_top": {"neighbours_A": {"Rh": [2.41, 2.41, 2.41, 2.41, 2.91, 2.91, 2.91, 2.91]}, "next_atom_beyond_those_A": 3.53, "Voronoi_volume_A3": 16.7, "Bader_charge_e": 0.37, "moment_muB": 1.08}, "top_over_its_two_ends_eV": {"r²SCAN": [1.12, 1.12]}, "top_over_the_lowest_form_eV": {"r²SCAN": 1.16}}, {"hop": 2, "between_forms": ["C", "C"], "atoms_that_move_A": [["Rh", 2.58]], "Rh_at_the_top": {"neighbours_A": {"Ni": [2.38], "Rh": [2.44, 2.47, 2.54, 2.78, 2.78, 3.04, 3.04]}, "next_atom_beyond_those_A": 3.4, "Voronoi_volume_A3": 17.1, "Bader_charge_e": 0.05, "moment_muB": 0.38}, "top_over_its_two_ends_eV": {"r²SCAN": [1.59, 1.59]}, "top_over_the_lowest_form_eV": {"r²SCAN": 1.63}}], "lowest_route_in_any_direction": {"hops_in_a_repeat": 4, "repeat_A": 2.69, "highest_hop": 2, "migration_barrier_eV": {"r²SCAN": 1.63, "PBEsol": 1.74, "RPBE": 1.52}}}, {"defect": "Ni as an interstitial, or on a site beside an interstitial Rh atom", "not_calculated": "The learned potential put this defect's forms, and any routes that it found, over 1 eV above another's."}], "at_the_boundary": [{"defect": "Ni on a site", "searched": {"PET-MAD": {"starts": 27, "forms": 11}, "r²SCAN": {"forms": 5}}, "forms": [{"form": "A", "Ni": {"height_A": 1.18, "neighbours_A": {"Rh": [2.33, 2.52, 2.54, 2.54, 2.59, 2.61, 2.61, 2.78, 2.78, 2.83]}, "next_atom_beyond_those_A": 3.59, "Voronoi_volume_A3": 13.7, "from_the_nearest_Rh_site_A": 0.05, "Bader_charge_e": 0.21, "moment_muB": 0.76}, "over_the_lowest_form_eV": {"r²SCAN": 0.0}}], "lowest_form_over_the_lowest_state_of_Ni_here_eV": {"r²SCAN": 0.0, "PBEsol": 0.0, "RPBE": 0.0}}, {"defect": "Ni in place of Rh, with one Rh vacancy", "searched": {"PET-MAD": {"starts": 252, "forms": 239, "paths": 587}, "r²SCAN": {"forms": 24, "paths": 14, "further_tops_looked_at": 9}}, "forms": [{"form": "A", "Ni": {"height_A": 1.18, "neighbours_A": {"Rh": [2.32, 2.5, 2.52, 2.53, 2.59, 2.6, 2.62, 2.75, 2.78, 2.83]}, "next_atom_beyond_those_A": 3.57, "Voronoi_volume_A3": 13.5, "from_the_nearest_Rh_site_A": 0.05, "Bader_charge_e": 0.19, "moment_muB": 0.64}, "emptiest_Rh_site_before_it_was_emptied": {"height_A": 1.15, "neighbours_A": {"Rh": [2.37, 2.58, 2.58, 2.6, 2.6, 2.65, 2.65, 2.78, 2.78, 2.85]}, "next_atom_beyond_those_A": 3.63, "Voronoi_volume_A3": 14.3}, "nearest_atom_to_that_site_now_A": 2.07, "Ni_to_that_A": 4.63, "over_the_lowest_form_eV": {"r²SCAN": 0.0}}, {"form": "B", "Ni": {"height_A": 1.27, "neighbours_A": {"Rh": [2.32, 2.5, 2.53, 2.54, 2.59, 2.61, 2.62, 2.76, 2.81, 2.83]}, "next_atom_beyond_those_A": 3.57, "Voronoi_volume_A3": 13.7, "from_the_nearest_Rh_site_A": 0.05, "Bader_charge_e": 0.2, "moment_muB": 0.66}, "emptiest_Rh_site_before_it_was_emptied": {"height_A": 1.22, "neighbours_A": {"Rh": [2.37, 2.59, 2.59, 2.6, 2.61, 2.64, 2.64, 2.79, 2.83, 2.83]}, "next_atom_beyond_those_A": 3.64, "Voronoi_volume_A3": 14.4}, "nearest_atom_to_that_site_now_A": 2.07, "Ni_to_that_A": 4.64, "over_the_lowest_form_eV": {"r²SCAN": 0.01}}, {"form": "C", "Ni": {"height_A": 1.27, "neighbours_A": {"Rh": [2.32, 2.49, 2.52, 2.55, 2.58, 2.59, 2.62, 2.8, 2.81, 2.81]}, "next_atom_beyond_those_A": 3.57, "Voronoi_volume_A3": 13.6, "from_the_nearest_Rh_site_A": 0.05, "Bader_charge_e": 0.19, "moment_muB": 0.69}, "emptiest_Rh_site_before_it_was_emptied": {"height_A": 1.22, "neighbours_A": {"Rh": [2.37, 2.59, 2.59, 2.6, 2.61, 2.64, 2.64, 2.79, 2.83, 2.83]}, "next_atom_beyond_those_A": 3.64, "Voronoi_volume_A3": 14.4}, "nearest_atom_to_that_site_now_A": 2.07, "Ni_to_that_A": 3.79, "over_the_lowest_form_eV": {"r²SCAN": 0.06}}, {"form": "D", "Ni": {"height_A": 1.86, "neighbours_A": {"Rh": [2.56, 2.61, 2.63, 2.65, 2.67, 2.72, 2.73, 2.74, 2.75, 2.76]}, "next_atom_beyond_those_A": 3.57, "Voronoi_volume_A3": 15.8, "from_the_nearest_Rh_site_A": 0.04, "Bader_charge_e": 0.29, "moment_muB": 0.93}, "emptiest_Rh_site_before_it_was_emptied": {"height_A": 1.22, "neighbours_A": {"Rh": [2.37, 2.59, 2.59, 2.6, 2.61, 2.64, 2.64, 2.79, 2.83, 2.83]}, "next_atom_beyond_those_A": 3.64, "Voronoi_volume_A3": 14.4}, "nearest_atom_to_that_site_now_A": 2.09, "Ni_to_that_A": 2.61, "over_the_lowest_form_eV": {"r²SCAN": 0.3}}, {"form": "E", "Ni": {"height_A": 1.9, "neighbours_A": {"Rh": [2.55, 2.62, 2.65, 2.67, 2.68, 2.68, 2.69, 2.7, 2.71, 2.74, 2.75]}, "next_atom_beyond_those_A": 3.67, "Voronoi_volume_A3": 14.5, "from_the_nearest_Rh_site_A": 0.03, "Bader_charge_e": 0.26, "moment_muB": 0.83}, "emptiest_Rh_site_before_it_was_emptied": {"height_A": 1.22, "neighbours_A": {"Rh": [2.37, 2.59, 2.59, 2.6, 2.61, 2.64, 2.64, 2.79, 2.83, 2.83]}, "next_atom_beyond_those_A": 3.64, "Voronoi_volume_A3": 14.4}, "nearest_atom_to_that_site_now_A": 2.07, "Ni_to_that_A": 4.63, "over_the_lowest_form_eV": {"r²SCAN": 0.32}}, {"form": "F", "Ni": {"height_A": 1.83, "neighbours_A": {"Rh": [2.57, 2.62, 2.65, 2.67, 2.69, 2.69, 2.71, 2.72, 2.72, 2.73, 2.74]}, "next_atom_beyond_those_A": 3.57, "Voronoi_volume_A3": 14.5, "from_the_nearest_Rh_site_A": 0.04, "Bader_charge_e": 0.26, "moment_muB": 0.87}, "emptiest_Rh_site_before_it_was_emptied": {"height_A": 1.15, "neighbours_A": {"Rh": [2.37, 2.58, 2.58, 2.6, 2.6, 2.65, 2.65, 2.78, 2.78, 2.85]}, "next_atom_beyond_those_A": 3.63, "Voronoi_volume_A3": 14.3}, "nearest_atom_to_that_site_now_A": 2.08, "Ni_to_that_A": 3.96, "over_the_lowest_form_eV": {"r²SCAN": 0.32}}, {"form": "G", "Ni": {"height_A": 1.87, "neighbours_A": {"Rh": [2.59, 2.6, 2.63, 2.63, 2.68, 2.72, 2.72, 2.74, 2.74, 2.75]}, "next_atom_beyond_those_A": 3.59, "Voronoi_volume_A3": 15.5, "from_the_nearest_Rh_site_A": 0.02, "Bader_charge_e": 0.26, "moment_muB": 0.82}, "emptiest_Rh_site_before_it_was_emptied": {"height_A": 1.22, "neighbours_A": {"Rh": [2.37, 2.59, 2.59, 2.6, 2.61, 2.64, 2.64, 2.79, 2.83, 2.83]}, "next_atom_beyond_those_A": 3.64, "Voronoi_volume_A3": 14.4}, "nearest_atom_to_that_site_now_A": 2.07, "Ni_to_that_A": 2.6, "over_the_lowest_form_eV": {"r²SCAN": 0.34}}, {"form": "H", "Ni": {"height_A": 1.3, "neighbours_A": {"Rh": [2.33, 2.48, 2.48, 2.51, 2.64, 2.64, 2.76, 2.76, 2.96]}, "next_atom_beyond_those_A": 3.5, "Voronoi_volume_A3": 15.1, "from_the_nearest_Rh_site_A": 0.15, "Bader_charge_e": 0.2, "moment_muB": 0.72}, "emptiest_Rh_site_before_it_was_emptied": {"height_A": 1.87, "neighbours_A": {"Rh": [2.61, 2.64, 2.64, 2.7, 2.71, 2.71, 2.73, 2.74, 2.74, 2.76, 2.76]}, "next_atom_beyond_those_A": 3.66, "Voronoi_volume_A3": 15.0}, "nearest_atom_to_that_site_now_A": 2.47, "Ni_to_that_A": 2.47, "over_the_lowest_form_eV": {"r²SCAN": 0.63}}, {"form": "I", "Ni": {"height_A": 1.89, "neighbours_A": {"Rh": [2.59, 2.59, 2.59, 2.66, 2.66, 2.68, 2.7, 2.71, 2.72, 2.77, 2.77]}, "next_atom_beyond_those_A": 3.81, "Voronoi_volume_A3": 14.7, "from_the_nearest_Rh_site_A": 0.04, "Bader_charge_e": 0.25, "moment_muB": 0.83}, "emptiest_Rh_site_before_it_was_emptied": {"height_A": 1.79, "neighbours_A": {"Rh": [2.6, 2.65, 2.65, 2.71, 2.71, 2.71, 2.73, 2.74, 2.74, 2.77, 2.77]}, "next_atom_beyond_those_A": 3.66, "Voronoi_volume_A3": 15.0}, "nearest_atom_to_that_site_now_A": 2.44, "Ni_to_that_A": 3.68, "over_the_lowest_form_eV": {"r²SCAN": 0.85}}], "lowest_form_over_the_lowest_state_of_Ni_here_eV": {"r²SCAN": 1.13, "PBEsol": 1.21, "RPBE": 1.01}, "main_hops": [{"hop": 1, "between_forms": ["H", "G"], "atoms_that_move_A": [["Ni", 2.45]], "Ni_at_the_top": {"height_A": 1.36, "neighbours_A": {"Rh": [2.41, 2.41, 2.48, 2.48, 2.51]}, "next_atom_beyond_those_A": 3.0, "Voronoi_volume_A3": 17.2, "Bader_charge_e": 0.3, "moment_muB": 0.94}, "top_over_its_two_ends_eV": {"r²SCAN": [0.36, 0.65]}, "top_over_the_lowest_form_eV": {"r²SCAN": 0.98}}, {"hop": 2, "between_forms": ["B", "D"], "atoms_that_move_A": [["Ni", 2.59], ["Rh", 2.51]], "Ni_at_the_top": {"height_A": 1.12, "neighbours_A": {"Rh": [2.4, 2.44, 2.44, 2.56, 2.61, 2.7, 2.71]}, "next_atom_beyond_those_A": 3.05, "Voronoi_volume_A3": 15.2, "Bader_charge_e": 0.25, "moment_muB": 0.87}, "top_over_its_two_ends_eV": {"r²SCAN": [1.17, 0.89]}, "top_over_the_lowest_form_eV": {"r²SCAN": 1.19}}, {"hop": 3, "between_forms": ["I", "F"], "atoms_that_move_A": [["Rh", 2.6]], "Rh_at_the_top": {"height_A": 1.14, "neighbours_A": {"Rh": [2.41, 2.5, 2.53, 2.6, 2.77, 2.79]}, "next_atom_beyond_those_A": 3.15, "Voronoi_volume_A3": 17.7, "Bader_charge_e": 0.04, "moment_muB": 0.07}, "top_over_its_two_ends_eV": {"r²SCAN": [0.39, 0.91]}, "top_over_the_lowest_form_eV": {"r²SCAN": 1.23}}, {"hop": 4, "between_forms": ["E", "D"], "atoms_that_move_A": [["Rh", 2.61], ["Rh", 2.58]], "Rh_at_the_top": {"height_A": 1.16, "neighbours_A": {"Rh": [2.45, 2.48, 2.49, 2.59, 2.61, 2.71, 2.73]}, "next_atom_beyond_those_A": 3.08, "Voronoi_volume_A3": 15.5, "Bader_charge_e": 0.01, "moment_muB": 0.05}, "top_over_its_two_ends_eV": {"r²SCAN": [1.05, 1.07]}, "top_over_the_lowest_form_eV": {"r²SCAN": 1.37}}], "lowest_route_along_[001]": {"hops_in_a_repeat": 8, "repeat_A": {"[001]": 3.8, "[1-20]": 0.0}, "highest_hop": 3, "migration_barrier_eV": {"r²SCAN": 1.23, "PBEsol": 1.38, "RPBE": 1.13}}, "lowest_route_along_[1-20]": {"hops_in_a_repeat": 10, "repeat_A": {"[001]": 1.9, "[1-20]": 4.25}, "highest_hop": 4, "migration_barrier_eV": {"r²SCAN": 1.37, "PBEsol": 1.52, "RPBE": 1.27}}}, {"defect": "Ni as an interstitial, or on a site beside an interstitial Rh atom", "searched": {"PET-MAD": {"starts": 155, "forms": 19, "paths": 159}, "r²SCAN": {"forms": 3, "paths": 5}}, "forms": [{"form": "A", "Ni": {"height_A": 0.05, "neighbours_A": {"Rh": [2.31, 2.31, 2.43, 2.43, 2.44, 2.44, 2.52, 2.64, 2.64]}, "next_atom_beyond_those_A": 3.13, "Voronoi_volume_A3": 11.7, "from_the_nearest_Rh_site_A": 2.08, "Bader_charge_e": 0.12, "moment_muB": -0.0}, "over_the_lowest_form_eV": {"r²SCAN": 0.0}}, {"form": "B", "Ni": {"height_A": 1.3, "neighbours_A": {"Rh": [2.41, 2.42, 2.42, 2.52, 2.56, 2.56, 2.67, 2.77, 2.81, 2.97, 3.12]}, "next_atom_beyond_those_A": 3.55, "Voronoi_volume_A3": 13.5, "from_the_nearest_Rh_site_A": 0.21, "Bader_charge_e": 0.22, "moment_muB": 0.62}, "Rh_atom_farthest_off_a_site": {"height_A": 0.17, "neighbours_A": {"Rh": [2.34, 2.42, 2.48, 2.5, 2.54, 2.54, 2.67, 2.76, 2.93], "Ni": [2.42]}, "next_atom_beyond_those_A": 3.27, "Voronoi_volume_A3": 12.4, "from_the_nearest_Rh_site_A": 2.03}, "Ni_to_that_A": 2.42, "host_atoms_well_off_their_sites": 1, "over_the_lowest_form_eV": {"r²SCAN": 0.74}}, {"form": "C", "Ni": {"height_A": 0.08, "neighbours_A": {"Rh": [2.69, 2.69, 2.71, 2.73, 2.77, 2.82, 2.82, 2.86, 2.87, 2.91, 2.97, 3.0, 3.07]}, "next_atom_beyond_those_A": 3.68, "Voronoi_volume_A3": 16.2, "from_the_nearest_Rh_site_A": 0.11, "Bader_charge_e": 0.31, "moment_muB": 0.96}, "Rh_atom_farthest_off_a_site": {"height_A": 0.07, "neighbours_A": {"Rh": [2.35, 2.36, 2.48, 2.5, 2.51, 2.53, 2.59, 2.7], "Ni": [2.69]}, "next_atom_beyond_those_A": 3.11, "Voronoi_volume_A3": 12.6, "from_the_nearest_Rh_site_A": 2.05}, "Ni_to_that_A": 2.69, "host_atoms_well_off_their_sites": 1, "over_the_lowest_form_eV": {"r²SCAN": 1.31}}], "lowest_form_over_the_lowest_state_of_Ni_here_eV": {"r²SCAN": 0.23, "PBEsol": 0.22, "RPBE": 0.22}, "main_hops": [{"hop": 1, "between_forms": ["B", "B"], "atoms_that_move_A": [["Rh", 2.26], ["Rh", 2.26]], "Rh_at_the_top": {"height_A": 0.35, "neighbours_A": {"Ni": [2.34], "Rh": [2.41, 2.44, 2.47, 2.64, 2.68, 2.73, 2.78]}, "next_atom_beyond_those_A": 3.04, "Voronoi_volume_A3": 14.2, "Bader_charge_e": -0.02, "moment_muB": 0.04}, "top_over_its_two_ends_eV": {"r²SCAN": [0.51, 0.51]}, "top_over_the_lowest_form_eV": {"r²SCAN": 1.26}}, {"hop": 2, "between_forms": ["A", "B"], "atoms_that_move_A": [["Ni", 2.22], ["Rh", 2.17]], "Ni_at_the_top": {"height_A": 0.74, "neighbours_A": {"Rh": [2.32, 2.34, 2.43, 2.46, 2.47, 2.68, 2.72]}, "next_atom_beyond_those_A": 2.93, "Voronoi_volume_A3": 13.6, "Bader_charge_e": 0.19, "moment_muB": 0.5}, "top_over_its_two_ends_eV": {"r²SCAN": [1.28, 0.53]}, "top_over_the_lowest_form_eV": {"r²SCAN": 1.28}}, {"hop": 3, "between_forms": ["A", "C"], "atoms_that_move_A": [["Rh", 2.52], ["Ni", 2.39]], "Ni_at_the_top": {"height_A": 0.06, "neighbours_A": {"Rh": [2.27, 2.4, 2.4, 2.58, 2.58, 2.72, 2.76]}, "next_atom_beyond_those_A": 2.98, "Voronoi_volume_A3": 14.4, "Bader_charge_e": 0.21, "moment_muB": 0.31}, "top_over_its_two_ends_eV": {"r²SCAN": [1.82, 0.51]}, "top_over_the_lowest_form_eV": {"r²SCAN": 1.82}}, {"hop": 4, "between_forms": ["A", "C"], "atoms_that_move_A": [["Ni", 2.59], ["Rh", 2.58]], "Ni_at_the_top": {"height_A": 0.06, "neighbours_A": {"Rh": [2.33, 2.47, 2.49, 2.49, 2.51]}, "next_atom_beyond_those_A": 2.91, "Voronoi_volume_A3": 15.1, "Bader_charge_e": 0.26, "moment_muB": 0.79}, "top_over_its_two_ends_eV": {"r²SCAN": [1.91, 0.61]}, "top_over_the_lowest_form_eV": {"r²SCAN": 1.91}}], "lowest_route_along_[001]": {"hops_in_a_repeat": 3, "repeat_A": {"[001]": 3.8, "[1-20]": 0.0}, "highest_hop": 2, "migration_barrier_eV": {"r²SCAN": 1.28, "PBEsol": 1.41, "RPBE": 1.18}}, "lowest_route_along_[1-20]": {"hops_in_a_repeat": 2, "repeat_A": {"[001]": 1.9, "[1-20]": 4.25}, "highest_hop": 4, "migration_barrier_eV": {"r²SCAN": 1.91, "PBEsol": 2.08, "RPBE": 1.72}}}], "result": {"in the perfect crystal": {"carried_in_r²SCAN_by": "Ni in place of Rh, with one Rh vacancy", "activation_energy_eV": {"r²SCAN": 3.43, "PBEsol": 3.77, "RPBE": 3.19}}, "along [001]": {"carried_in_r²SCAN_by": "Ni as an interstitial, or on a site beside an interstitial Rh atom", "activation_energy_eV": {"r²SCAN": 1.51, "PBEsol": 1.63, "RPBE": 1.41}}, "along [1-20]": {"carried_in_r²SCAN_by": "Ni as an interstitial, or on a site beside an interstitial Rh atom", "activation_energy_eV": {"r²SCAN": 2.15, "PBEsol": 2.31, "RPBE": 1.94}}, "segregation_energy_eV_negative_if_bound": {"r²SCAN": -0.18, "PBEsol": -0.25, "RPBE": -0.19}, "easiest_top_over_the_lowest_state_in_the_perfect_crystal_eV": {"r²SCAN": 1.33, "PBEsol": 1.38, "RPBE": 1.22}, "easiest_direction_less_the_perfect_crystal_eV": {"r²SCAN": -1.92, "PBEsol": -2.14, "RPBE": -1.79}, "agreement": "The methods agree on the sign. In r²SCAN, PBEsol and RPBE the activation energy is lower along the boundary. They span 0.35 eV, or 16% of the largest.", "with_the_segregation_energy_counted": {"about": "That difference plus the segregation energy is the change in the activation energy of the flux of Ni, while it's dilute and in equilibrium with the perfect crystal. A strongly bound one soon fills its sites, and then gains less.", "easiest_direction_less_the_perfect_crystal_eV": {"r²SCAN": -2.11, "PBEsol": -2.39, "RPBE": -1.98}, "agreement": "The methods agree on the sign. In r²SCAN, PBEsol and RPBE that flux has a lower activation energy along the boundary. They span 0.41 eV, or 17% of the largest."}, "log10_rates": {"about": "The common logarithm of (kT/h) exp(−E/kT), per second, with that activation energy as E. The prefactor is assumed, and entropies and correlation are left out, so it may be off by a few powers of ten.", "at_100_C": {"easiest direction": {"r²SCAN": -7.5, "PBEsol": -9.1, "RPBE": -6.2, "spread": 2.9}, "perfect crystal": {"r²SCAN": -33.4, "PBEsol": -38.0, "RPBE": -30.2, "spread": 7.8}}, "at_400_C": {"easiest direction": {"r²SCAN": 1.8, "PBEsol": 0.9, "RPBE": 2.6, "spread": 1.7}, "perfect crystal": {"r²SCAN": -12.5, "PBEsol": -15.1, "RPBE": -10.7, "spread": 4.4}}}}, "structures": {"of": "Ni as an interstitial, or on a site beside an interstitial Rh atom, at the boundary, relaxed in r²SCAN", "cell_A": [[9.5016, -4.2492, 0.0], [0.0, 8.4984, 0.0], [0.0, 0.0, 26.248]], "boundary_at_z_A": 13.12, "symbols": "Rh Rh Rh Rh Rh Rh Rh Rh Rh Rh Rh Rh Rh Rh Rh Rh Rh Rh Rh Rh Rh Rh Rh Rh Rh Rh Rh Rh Rh Rh Rh Rh Rh Rh Rh Rh Rh Rh Rh Rh Rh Rh Rh Rh Rh Rh Rh Rh Rh Rh Rh Rh Rh Rh Rh Rh Rh Rh Rh Rh Rh Rh Rh Rh Rh Rh Rh Rh Rh Rh Rh Rh Rh Rh Rh Rh Rh Rh Rh Rh Rh Rh Rh Rh Rh Rh Rh Rh Rh Rh Rh Rh Rh Rh Rh Rh Rh Rh Rh Rh Rh Rh Rh Rh Rh Rh Rh Rh Rh Rh Rh Rh Rh Rh Rh Rh Rh Rh Rh Rh Rh Rh Rh Rh Rh Rh Rh Rh Rh Rh Rh Rh Rh Rh Rh Rh Rh Rh Rh Rh Rh Rh Rh Rh Rh Rh Rh Rh Rh Rh Ni", "lowest_form_A": [[0.95, 2.61, 1.15], [2.85, 0.88, 1.79], [2.85, 0.83, 24.38], [0.95, 2.54, 25.02], [0.95, 0.02, 26.21], [4.75, 2.61, 1.15], [6.65, 0.88, 1.79], [6.65, 0.83, 24.38], [4.75, 2.54, 25.02], [4.75, 0.02, 26.21], [2.85, 6.86, 1.15], [4.75, 5.13, 1.79], [4.75, 5.08, 24.38], [2.85, 6.79, 25.02], [2.85, 4.27, 26.21], [8.55, 2.61, 1.15], [10.45, 0.88, 1.79], [10.45, 0.83, 24.38], [8.55, 2.54, 25.02], [8.55, 0.02, 26.21], [6.65, 6.86, 1.15], [8.55, 5.13, 1.79], [8.55, 5.08, 24.38], [6.65, 6.79, 25.02], [6.65, 4.27, 26.21], [-0.95, 3.43, 2.69], [0.95, 1.71, 3.57], [2.85, 0.02, 4.37], [-0.95, 2.57, 5.23], [0.95, 0.87, 6.11], [0.95, 3.44, 6.88], [2.86, 1.73, 7.78], [0.95, 0.03, 8.65], [0.96, 2.6, 9.42], [2.87, 0.86, 10.31], [-0.95, 3.47, 11.03], [1.03, 1.69, 11.86], [0.96, 4.22, 13.08], [1.01, 1.62, 14.3], [-0.95, 3.42, 15.14], [2.87, 0.8, 15.85], [0.96, 2.54, 16.75], [-0.95, 4.24, 17.58], [2.86, 1.67, 18.39], [0.95, 3.37, 19.28], [0.95, 0.81, 20.05], [-0.95, 2.51, 20.94], [0.95, 4.21, 21.81], [0.95, 1.65, 22.59], [-0.95, 3.38, 23.48], [2.85, 3.43, 2.68], [4.75, 1.71, 3.57], [6.65, 0.02, 4.36], [2.85, 2.57, 5.23], [4.76, 0.87, 6.1], [4.75, 3.44, 6.9], [6.65, 1.74, 7.77], [4.76, 0.03, 8.62], [4.75, 2.59, 9.44], [6.64, 0.88, 10.32], [2.86, 3.42, 11.23], [4.76, 1.7, 11.9], [4.75, 4.23, 13.09], [4.76, 1.63, 14.28], [2.86, 3.36, 14.93], [6.64, 0.82, 15.85], [4.75, 2.53, 16.72], [2.84, 4.22, 17.54], [6.65, 1.68, 18.4], [4.75, 3.37, 19.27], [4.76, 0.81, 20.06], [2.85, 2.51, 20.93], [4.75, 4.21, 21.8], [4.75, 1.65, 22.6], [2.85, 3.38, 23.48], [0.95, 7.68, 2.68], [2.85, 5.96, 3.57], [4.75, 4.27, 4.37], [0.95, 6.82, 5.23], [2.85, 5.12, 6.1], [2.85, 7.68, 6.9], [4.75, 5.98, 7.78], [2.84, 4.28, 8.62], [2.85, 6.84, 9.44], [4.73, 5.11, 10.31], [0.96, 7.66, 11.24], [2.85, 5.94, 11.9], [2.86, 8.48, 13.09], [2.84, 5.88, 14.28], [0.96, 7.6, 14.93], [4.73, 5.05, 15.85], [2.85, 6.78, 16.72], [0.95, 8.47, 17.52], [4.75, 5.92, 18.39], [2.85, 7.62, 19.27], [2.85, 5.06, 20.06], [0.95, 6.76, 20.94], [2.85, 8.46, 21.8], [2.85, 5.9, 22.6], [0.95, 7.63, 23.48], [6.65, 3.43, 2.68], [8.55, 1.71, 3.56], [10.45, 0.02, 4.36], [6.65, 2.57, 5.23], [8.55, 0.88, 6.08], [8.55, 3.43, 6.9], [10.45, 1.74, 7.77], [8.55, 0.05, 8.58], [8.55, 2.6, 9.45], [10.46, 0.88, 10.31], [6.64, 3.41, 11.24], [8.55, 1.69, 11.89], [8.55, 4.13, 13.1], [8.55, 1.63, 14.28], [6.64, 3.36, 14.93], [10.46, 0.82, 15.85], [8.55, 2.54, 16.72], [6.65, 4.22, 17.52], [10.45, 1.68, 18.4], [8.55, 3.37, 19.27], [8.55, 0.82, 20.09], [6.65, 2.51, 20.94], [8.55, 4.21, 21.8], [8.55, 1.65, 22.61], [6.65, 3.38, 23.48], [4.75, 7.68, 2.68], [6.65, 5.96, 3.57], [8.55, 4.27, 4.37], [4.75, 6.82, 5.23], [6.65, 5.12, 6.11], [6.66, 7.68, 6.88], [8.55, 5.98, 7.78], [6.65, 4.28, 8.65], [6.64, 6.84, 9.42], [8.55, 5.11, 10.35], [4.74, 7.67, 11.23], [6.57, 5.94, 11.87], [6.64, 8.47, 13.08], [6.59, 5.87, 14.3], [4.74, 7.61, 14.94], [8.55, 5.05, 15.83], [6.64, 6.78, 16.75], [4.76, 8.47, 17.54], [8.55, 5.92, 18.39], [6.65, 7.62, 19.28], [6.65, 5.06, 20.05], [4.75, 6.76, 20.93], [6.65, 8.46, 21.81], [6.65, 5.9, 22.59], [4.75, 7.62, 23.48], [-0.95, 2.4, 13.07]], "top_of_the_easiest_route_A": [[0.95, 2.61, 1.15], [2.85, 0.88, 1.79], [2.85, 0.83, 24.38], [0.95, 2.54, 25.02], [0.95, 0.02, 26.21], [4.75, 2.61, 1.15], [6.65, 0.88, 1.79], [6.65, 0.83, 24.38], [4.75, 2.54, 25.02], [4.75, 0.02, 26.21], [2.85, 6.86, 1.15], [4.75, 5.13, 1.79], [4.75, 5.08, 24.38], [2.85, 6.79, 25.02], [2.85, 4.27, 26.21], [8.55, 2.61, 1.15], [10.45, 0.88, 1.79], [10.45, 0.83, 24.38], [8.55, 2.54, 25.02], [8.55, 0.02, 26.21], [6.65, 6.86, 1.15], [8.55, 5.13, 1.79], [8.55, 5.08, 24.38], [6.65, 6.79, 25.02], [6.65, 4.27, 26.21], [-0.94, 3.45, 2.69], [0.96, 1.74, 3.58], [2.86, 0.07, 4.37], [-0.94, 2.63, 5.24], [0.97, 0.95, 6.12], [0.97, 3.52, 6.92], [2.87, 1.83, 7.79], [0.98, 0.16, 8.68], [0.98, 2.71, 9.51], [2.89, 0.98, 10.3], [-0.99, 3.65, 11.12], [2.34, 2.02, 12.6], [0.91, 4.31, 13.02], [0.89, 1.4, 14.43], [-0.96, 3.22, 14.86], [2.86, 0.67, 15.88], [0.92, 2.42, 16.76], [-0.98, 4.11, 17.52], [2.83, 1.58, 18.41], [0.93, 3.29, 19.26], [0.93, 0.74, 20.07], [-0.96, 2.46, 20.94], [0.94, 4.17, 21.81], [0.94, 1.61, 22.6], [-0.95, 3.36, 23.48], [2.85, 3.45, 2.69], [4.76, 1.74, 3.57], [6.66, 0.07, 4.37], [2.86, 2.63, 5.24], [4.77, 0.95, 6.11], [4.77, 3.52, 6.89], [6.68, 1.84, 7.77], [4.77, 0.14, 8.64], [4.8, 2.73, 9.41], [6.66, 1.01, 10.3], [2.96, 3.68, 11.05], [4.86, 1.86, 11.89], [4.74, 4.24, 13.12], [4.7, 1.49, 14.28], [2.8, 3.22, 14.94], [6.62, 0.7, 15.83], [4.71, 2.42, 16.72], [2.83, 4.11, 17.53], [6.62, 1.58, 18.4], [4.73, 3.29, 19.27], [4.74, 0.74, 20.06], [2.84, 2.46, 20.94], [4.74, 4.17, 21.8], [4.74, 1.61, 22.6], [2.85, 3.36, 23.48], [0.95, 7.7, 2.68], [2.86, 5.99, 3.56], [4.76, 4.32, 4.37], [0.96, 6.88, 5.23], [2.86, 5.21, 6.09], [2.87, 7.77, 6.9], [4.77, 6.09, 7.77], [2.87, 4.41, 8.6], [2.87, 6.97, 9.46], [4.82, 5.27, 10.32], [0.98, 7.87, 11.31], [2.89, 6.08, 11.9], [2.91, 8.2, 13.3], [2.82, 5.73, 14.31], [0.92, 7.43, 15.01], [4.73, 4.94, 15.85], [2.84, 6.66, 16.74], [0.92, 8.36, 17.55], [4.73, 5.83, 18.4], [2.84, 7.54, 19.27], [2.83, 4.99, 20.07], [0.94, 6.7, 20.93], [2.84, 8.42, 21.8], [2.84, 5.86, 22.6], [0.95, 7.6, 23.48], [6.66, 3.46, 2.68], [8.56, 1.74, 3.56], [10.46, 0.06, 4.38], [6.67, 2.63, 5.23], [8.57, 0.95, 6.1], [8.57, 3.52, 6.9], [10.47, 1.84, 7.77], [8.58, 0.15, 8.62], [8.58, 2.72, 9.45], [10.47, 1.01, 10.32], [6.7, 3.55, 11.26], [8.59, 1.84, 11.91], [8.5, 4.05, 13.27], [8.52, 1.5, 14.3], [6.59, 3.24, 14.96], [10.42, 0.68, 15.84], [8.51, 2.41, 16.73], [6.6, 4.11, 17.56], [10.43, 1.58, 18.39], [8.53, 3.29, 19.27], [8.54, 0.74, 20.06], [6.64, 2.45, 20.94], [8.54, 4.17, 21.8], [8.54, 1.61, 22.59], [6.65, 3.35, 23.48], [4.76, 7.7, 2.68], [6.66, 5.99, 3.57], [8.56, 4.32, 4.37], [4.76, 6.88, 5.23], [6.67, 5.2, 6.11], [6.67, 7.77, 6.9], [8.57, 6.08, 7.79], [6.68, 4.4, 8.63], [6.67, 6.97, 9.43], [8.57, 5.23, 10.3], [4.77, 7.79, 11.27], [6.71, 6.11, 11.92], [6.62, 8.52, 13.12], [6.62, 5.74, 14.28], [4.76, 7.48, 14.98], [8.47, 4.92, 15.89], [6.64, 6.67, 16.73], [4.75, 8.36, 17.55], [8.53, 5.83, 18.41], [6.64, 7.54, 19.27], [6.64, 4.99, 20.07], [4.74, 6.7, 20.94], [6.64, 8.42, 21.8], [6.64, 5.86, 22.6], [4.75, 7.6, 23.48], [-0.11, 1.92, 12.39]]}, "run_times": ["search for forms and paths on the learned potential PET-MAD, 22 runs (107 to 151 atoms): 2 to 816 s each on 8 vCPUs (AMD EPYC, AMD EPYC 9755, Intel Xeon).", "search for forms and paths on the learned potential PET-MAD, 3 runs (149 to 151 atoms): 40 to 3,557 s each on 16 vCPUs (AMD EPYC, AMD EPYC 9755).", "force constants on the learned potential PET-MAD, from which DFT's optimiser starts, 27 runs (149 to 151 atoms): 54 to 145 s each on 8 vCPUs (AMD EPYC, AMD EPYC 9755, Intel Xeon).", "r²SCAN relaxations of forms, paths and saddles in the DFT code, 32 runs (149 to 151 atoms): 19 to 155 s each on one H100.", "r²SCAN single point, with a search for lower electronic states, in the DFT code, 29 runs (107 to 151 atoms): 32 to 78 s each on one H100.", "PBEsol stresses of the perfect crystal, for its lattice, in the DFT code (1 atoms): 6 s on 16 vCPUs (AMD EPYC).", "PBEsol single point, with a search for lower electronic states, in the DFT code, 14 runs (107 to 151 atoms): 19 to 45 s each on one H100.", "RPBE stresses of the perfect crystal, for its lattice, in the DFT code (1 atoms): 5 s on 16 vCPUs (AMD EPYC).", "RPBE single point, with a search for lower electronic states, in the DFT code, 14 runs (107 to 151 atoms): 21 to 52 s each on one H100.", "PBEsol single point, with a search for lower electronic states, in the DFT code (150 atoms): 33 s on one H200.", "RPBE single point, with a search for lower electronic states, in the DFT code (150 atoms): 27 s on one H200.", "r²SCAN relaxations of forms, paths and saddles in the DFT code (108 atoms): 452 s on 16 vCPUs (Intel Xeon 6975P-C).", "r²SCAN relaxations of forms, paths and saddles in the DFT code, 5 runs (107 atoms): 897 to 2,401 s each on 8 vCPUs (AMD EPYC 9755).", "PBEsol single point, with a search for lower electronic states, in the DFT code (108 atoms): 139 s on 8 vCPUs (AMD EPYC).", "RPBE single point, with a search for lower electronic states, in the DFT code (108 atoms): 259 s on 8 vCPUs (AMD EPYC)."]}